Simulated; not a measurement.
{"property": "local vibrational modes of a defect", "host": "rock-salt MgO", "formula": "MgO", "defect": "Sc on a site of Mg paired with an interstitial H", "symbol": "Sc_Mg–H_i", "charge": "0", "space_group_of_the_host": "Fm-3m", "series": ["Local modes of an interstitial H paired with another defect, in rock-salt MgO", "Local modes of Sc_Mg–H_i in rock-salt MgO, by charge", "Local modes of Sc_Mg–H_i(0) across hosts"], "method": "Every value is calculated by DFT, and not measured, in the plane-wave PAW program VASP 6.6.1, and is in the meta-GGA r²SCAN unless it's under another method's name. The cell has 78 sites, on the lattice of r²SCAN in our DFT code, with one mean-value k-point, a cutoff of 500 eV and the PAW files H_GW, Mg, O_GW_new and Sc_sv_GW. Each run began with a rough one in PBEsol. The form and spin that it starts from were the lowest at this charge in HSE06, in a search of many sites, shapes and spins in our DFT code, on an earlier build, in which this charge is stable for some Fermi levels. That leaves out states whose carrier spreads into the host's bands. Such a search misses a lower form in about 4% of cases. r²SCAN relaxed that start, and moved the light atom (H#1) by ±0.02 Å along three axes. The other force constants began as the perfect supercell's in r²SCAN, with guessed springs for new bonds. Those that a local mode needs were then calculated, by further moves along it, until at least 95% of it lay along calculated moves. That analysis is by our own code. To compare methods, the screened hybrid HSE06 and the GGAs PBEsol and RPBE were each set to relax the defect in that cell, and to move it there along the highest of those modes, up to three (only the highest of a degenerate set), allowing for a small change in their shape. All keep that one lattice. Each method's own would change its values. There is no dispersion term, spin–orbit coupling, temperature or zero-point expansion of the lattice.", "lab_check": "For modes of H, r²SCAN passed a check against 43 measured lines, mostly stretches, in Si, Ge, III–V and II–VI compounds and oxides. Taking the anharmonic fundamental where one is given, it was 3.3% off on average and 12% at worst, and its changes between defects in one host were 15% off, with the right sign in all 61 that were over 3%. Ten of those stretches have only a harmonic value, which was 5% too high on average. With the same anharmonic shifts, HSE06 was about 4% off (mostly too high), PBEsol 6% (mostly too low) and RPBE 3%. Over both H and heavier atoms, 45 isotope shifts were 4.6% off. Most of the measured lines were read in abstracts, reviews and tables, and no mode in a gap of the host's bands was among them.", "known_error": "In 95 defects in oxides, nitrides and other crystals with wide gaps, a cell of about twice this size changed local modes by 0.5% on average and 2.6% at most, but for one that relaxed otherwise. A 2×2×2 k-mesh changed those of about 120 defects by 0.2% on average and 3% at most. Harder PAW files at 950 eV changed 115 defects' modes by 0.5% on average and 7% at most. Moving every atom changed three defects' by at most 0.2%. A mode near a band's edge can count as local in one cell and not in another, and one can be missed if it's weakly localised, above all in a gap, or if it lies mostly on a displaced neighbour. Under 1,000 cm⁻¹ HSE06's values, which come from its forces, are now and then rough. ", "definitions": "A local mode here lies outside the perfect crystal's phonon bands (over 1% above their top, or in a gap and 2.5% clear of them), and has at least 30% of its kinetic energy on the light atoms and their neighbours. The defect's other atoms may have modes of their own, which are given apart, and only where they were calculated and lie over 2% above the bands. The point group is that of the atoms within about 3 Å of the defect, to 0.05 Å. Modes that it makes degenerate are given as one, at their mean, since the cell's shape and its k-points can split them, and can lower the point group too. Wavenumbers are harmonic unless they're called anharmonic, and are for each element's commonest isotope. Whether a mode shows in infrared absorption or Raman scattering isn't calculated. A light atom's force constants and own wavenumbers are with every other atom held, along its three principal axes, and aren't lines of a spectrum. Its quartiles are those of the wavenumbers among which its kinetic energy along that axis is shared once all atoms move. Inside the host's bands these are rough, since they rest mostly on the perfect crystal's force constants, and are no sharp lines. A small v is a vacancy.", "structure_in_r²SCAN": {"shape": "One H lies between the sites, with 1 Sc at 1.72 Å, 3 Mg at 1.82 Å and 4 O at 2.02 to 2.06 Å. One Sc lies on a 6-fold site of Mg, with 1 H at 1.72 Å and 6 O at 2.16 to 2.18 Å. Those two atoms are 1.72 Å apart.", "point_group": "C3v", "atoms_Å": {"H#1": "0.000 0.000 0.000", "Sc#2": "-0.990 0.992 0.991", "Mg#3": "1.056 -1.059 1.039", "Mg#4": "-1.040 -1.057 -1.057", "Mg#5": "1.060 1.036 -1.058", "O#6": "1.166 -1.164 -1.164", "O#7": "1.151 1.209 1.210", "O#8": "-1.210 1.209 -1.151", "O#9": "-1.210 -1.152 1.210"}, "largest_force_left_eV/Å": 0.005}, "electrons_in_r²SCAN": {"net_spin_μB": 0, "least_gap_within_one_spin_at_the_k_point_eV": 3.94, "energies_of_other_net_spins_above_it_unrelaxed_eV": {"2 μB": 4.07}}, "top_of_the_host's_phonon_bands_in_r²SCAN": "703 cm⁻¹, from the force constants of a perfect cell of 160 sites. Those lack the long-range field of the longest longitudinal optical waves, which may lie higher, or in a gap. Without that field a gap among the optical bands can also close, and a mode in it then isn't listed.", "local_modes": [{"r²SCAN_wavenumber_cm⁻¹": 1956, "degeneracy": 1, "lies": "178% above the host's phonon bands", "shares_of_its_kinetic_energy": {"H#1": 0.98}, "moves_for_a_longest_of_1": {"H#1": "-0.58 0.58 0.58"}, "changes_of_bonds_with_those_moves": {"H#1–Sc#2": -1.02, "H#1–Mg#4": 0.34, "H#1–Mg#5": 0.34, "H#1–Mg#3": 0.34, "H#1–O#6": 1.02, "H#1–O#7": -0.36, "H#1–O#8": -0.36, "H#1–O#9": -0.36}, "direction_of_H#1's_move": "0° from a ⟨111⟩ direction", "isotopes_in_r²SCAN": [{"change": "D in place of H at H#1", "wavenumber_cm⁻¹": 1399, "shift_cm⁻¹": -557.1, "ratio_of_H's_to_D's": 1.398}], "by_method_cm⁻¹": {"r²SCAN": 1956, "HSE06": 1942, "PBEsol": 1902, "RPBE": 1928}, "methods'_range_as_%_of_their_mean": 2.8}, {"r²SCAN_wavenumber_cm⁻¹": 1601, "degeneracy": 2, "split_in_this_cell_into_cm⁻¹": [1602, 1601], "lies": "128% above the host's phonon bands", "shares_of_its_kinetic_energy": {"H#1": 0.96}, "isotopes_in_r²SCAN": [{"change": "D in place of H at H#1", "wavenumber_cm⁻¹": 1154, "shift_cm⁻¹": -447.2, "ratio_of_H's_to_D's": 1.387}], "by_method_cm⁻¹": {"r²SCAN": 1602, "HSE06": 1593, "PBEsol": 1564, "RPBE": 1588}, "methods'_range_as_%_of_their_mean": 2.4}], "light_atoms_in_r²SCAN": [{"atom": "H#1", "neighbours_Å": {"Sc#2": 1.716, "Mg#4": 1.821, "Mg#5": 1.821, "Mg#3": 1.821, "O#6": 2.017, "O#7": 2.062, "O#8": 2.062, "O#9": 2.062}, "principal_axes": [{"axis": "-0.58 0.58 0.58", "force_constant_eV/Å²": 13.9, "own_wavenumber_cm⁻¹": 1936, "quartiles_cm⁻¹": [1960, 1960, 1960]}, {"axis": "0.77 0.62 0.14", "force_constant_eV/Å²": 9.19, "own_wavenumber_cm⁻¹": 1574, "quartiles_cm⁻¹": [1600, 1600, 1600]}, {"axis": "0.28 -0.53 0.80", "force_constant_eV/Å²": 9.17, "own_wavenumber_cm⁻¹": 1573, "quartiles_cm⁻¹": [1600, 1600, 1600]}], "harmonic_zero_point_energy_saved_by_D_meV": 91}], "bonds_by_method_Å": {"H#1–Sc#2": {"r²SCAN": 1.716, "HSE06": 1.723, "PBEsol": 1.719, "RPBE": 1.715}}, "host_crystal": {"primitive_cell_Å": ["2.1019 -2.1019 0.0000", "-2.1019 0.0000 -2.1019", "2.1019 2.1019 0.0000"], "supercell_matrices": {"78 sites": [[-1, 3, 1], [1, 3, 4], [4, 3, 2]]}}, "run_times": ["r²SCAN relaxation, force constants and local modes, in VASP, in the small cell (79 atoms): 912 s on 16 vCPUs (AMD EPYC).", "HSE06 relaxation and displacements, in VASP, in the small cell (79 atoms): 958 s on 32 vCPUs (Intel Xeon).", "PBEsol relaxation and displacements, in VASP, in the small cell (79 atoms): 176 s on 16 vCPUs (AMD EPYC).", "RPBE relaxation and displacements, in VASP, in the small cell (79 atoms): 274 s on 16 vCPUs (AMD EPYC).", "r²SCAN single point at another spin, in VASP, in the small cell (79 atoms): 123 s on 16 vCPUs (AMD EPYC)."]}